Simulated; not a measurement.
{"formula": "Fr3Hg2Cl2F5", "space_group": "I4/mmm", "property": "band gap", "method": {"name": "HSE06, without phonons or spin–orbit coupling, but for the values that name the coupling", "program": "dft", "known_error": "In our tests on 150 semiconductors to which it gave 1 to 4 eV, HSE06 missed the measured gap by 0.3 eV on average, and was up to about 1 eV too narrow in ionic ones."}, "notes": ["The change that spin–orbit coupling makes to the gap is from HSE06 made self-consistent with it.", "In our tests on 16 gaps under 4 eV, HSE06 with the coupling was 0.2 eV narrower than measured on average, and it can be 1 eV narrower in an ionic crystal.", "Coordinates of k are in the reciprocal axes of the conventional cell.", "The remaining notes are on the crystal's structure and ground state.", "Nearly all the compounds of Fr from which the hull is built are copies of like elements' compounds, so a missing competing phase is likelier than usual."], "structure": {"cell": {"a": 4.809, "c": 24.85}, "sites": [["Fr", "2a", 0, 0, 0], ["Fr", "4e", 0, 0, 0.1654], ["Hg", "4e", 0, 0, 0.4105], ["Cl", "4e", 0, 0, 0.3093], ["F", "2b", 0, 0, 0.5], ["F", "8g", 0, 0.5, 0.085]], "relaxed_in": "r²SCAN+rVV10", "starting_structure": "a guess, made by putting other elements into another crystal's structure, with its cell estimated from like compounds, by learned potentials and a fit to DFT's volumes"}, "values": {"band_gap_eV": 2.94, "gap_type": "indirect", "valence_top_at": "zone-boundary point k = (0.5, 0.5, 0)", "conduction_bottom_at": "Γ", "least_direct_gap_eV": 3.82, "least_direct_gap_at": "Γ", "band_gap_with_spin_orbit_eV": 2.85, "least_direct_gap_with_spin_orbit_eV": 3.54}, "ground_state": {"method": "r²SCAN+rVV10", "program": "dft", "energy_above_hull_meV_per_atom": 10, "band_gap_eV": 1.87, "band_gap_with_spin_orbit_eV": 1.78, "magnetic_order": "none"}, "run_times": {"this_property": ["HSE06 single point with band energies (12 atoms, 49 k-points, bands at 5 k-points): 56 s on 32 vCPUs (Intel Xeon).", "HSE06 single point with band energies (12 atoms, 25 k-points, bands at 1 k-point): 14 s on 16 vCPUs (Intel Xeon).", "HSE06+SOC single point with band energies (12 atoms, 25 k-points, bands at 1 k-point): 13 min on 32 vCPUs (Intel Xeon).", "Together these used 7.5 vCPU-hours."]}}